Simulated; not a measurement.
{"formula": "CaSn2O5", "space_group": "P-1", "property": "dielectric response", "method": {"name": "r²SCAN perturbation theory, at 0 K", "program": "dft", "known_error": "In our tests against measurements, in r²SCAN, electronic permittivities of main-group and closed-shell compounds were typically 4% too high (65 crystals), and static ones under 20 were 4% off (85, mostly measured at room temperature)."}, "notes": ["The indices and the reflectance, at normal incidence, hold well below the gap and above the vibrations, and the polarisability is by Clausius and Mossotti's relation. A single permittivity is a mean over directions, and the single index and the reflectance follow from the mean electronic permittivity. The principal indices are listed lowest first, and the birefringence is their spread.", "Tensors have x along a and y in the plane of a and b, and a Born tensor is that of the atom at its site's listed position, with a row for each direction of the field. An element's sites are numbered in the structure's order.", "The listed frequencies are harmonic, at Γ and transverse, with each degenerate set given once. Stability away from Γ wasn't calculated.", "The values leave out spin–orbit coupling.", "The remaining notes are on the crystal's structure and ground state.", "The gap of an oxide of Zn, Cd, In or tetravalent Sn in r²SCAN is often half the real one."], "caution": "The crystal's structure or ground state is in some doubt; see the notes after the results.", "structure": {"cell": {"a": 5.417, "b": 6.108, "c": 7.461, "alpha": 108.29, "beta": 92.13, "gamma": 114.24}, "sites": [["Ca", "2i", 0.3464, 0.7024, 0.2499], ["Sn", "1a", 0, 0, 0], ["Sn", "1b", 0, 0, 0.5], ["Sn", "2i", 0.3706, 0.7363, 0.7628], ["O", "2i", 0.0256, 0.669, 0.871], ["O", "2i", 0.2032, 0.0309, 0.2626], ["O", "2i", 0.263, 0.8581, 0.5656], ["O", "2i", 0.3036, 0.371, 0.6477], ["O", "2i", 0.407, 0.1786, 0.9767]], "relaxed_in": "r²SCAN", "starting_structure": "a guess, made by putting other elements into another crystal's structure, and relaxing or resizing it with learned potentials"}, "values": {"static_permittivity": 14.5, "electronic_permittivity": 3.89, "ionic_permittivity": 10.6, "refractive_index": 1.97, "principal_refractive_indices": [1.948, 1.966, 2.0], "birefringence": 0.053, "reflectance_below_the_gap": 0.107, "electronic_polarisability_Å3_per_formula_unit": 12.3, "static_permittivity_tensor": [[14.1, -2.8, -2.9], [-2.8, 14.5, 2.8], [-2.9, 2.8, 14.8]], "electronic_permittivity_tensor": [[3.99, -0.01, 0.05], [-0.01, 3.85, 0.03], [0.05, 0.03, 3.82]], "born_charges_e": [{"site": "Ca", "mean": 2.44, "tensor": [[2.44, 0.1, 0.03], [0.08, 2.55, 0.01], [-0.08, -0.04, 2.35]]}, {"site": "Sn1", "mean": 3.9, "tensor": [[4.59, -0.3, 0.2], [-0.19, 3.07, -0.04], [0.5, 0.29, 4.05]]}, {"site": "Sn2", "mean": 4.45, "tensor": [[4.38, -0.11, -0.4], [0.25, 4.61, 0.03], [0.44, -0.15, 4.34]]}, {"site": "Sn3", "mean": 3.97, "tensor": [[4.11, 0.09, 0.21], [-0.12, 3.95, 0.22], [-0.26, 0.17, 3.84]]}, {"site": "O1", "mean": -2.01, "tensor": [[-2.29, -0.1, 0.22], [-0.13, -2.04, -0.32], [0.27, -0.35, -1.71]]}, {"site": "O2", "mean": -2.2, "tensor": [[-2.4, -0.3, 0.07], [-0.24, -1.81, 0.44], [0.05, 0.54, -2.4]]}, {"site": "O3", "mean": -2.13, "tensor": [[-2.21, 0.52, -0.3], [0.48, -1.95, 0.31], [-0.4, 0.41, -2.23]]}, {"site": "O4", "mean": -2.14, "tensor": [[-1.86, 0.11, -0.1], [0.14, -2.81, -0.68], [-0.13, -0.75, -1.75]]}, {"site": "O5", "mean": -2.1, "tensor": [[-2.27, -0.22, -0.04], [-0.24, -1.73, 0.03], [0.09, -0.05, -2.29]]}], "infrared_active_frequencies_cm-1": [92, 139, 149, 165, 185, 202, 211, 214, 247, 268, 270, 291, 330, 350, 375, 423, 436, 500, 525, 593, 622, 635, 637, 700], "permittivity_that_each_adds": [3.12, 0.07, 0.44, 0.12, 0.62, 1.25, 0.49, 0.21, 0.37, 0.36, 0.06, 0.1, 0.59, 0.18, 0.73, 0.17, 0.36, 0.48, 0.37, 0.02, 0.16, 0.05, 0.18, 0.05], "other_optical_frequencies_cm-1": [75, 119, 164, 174, 223, 238, 263, 282, 290, 335, 356, 371, 413, 449, 501, 518, 557, 600, 612, 665, 716], "highest_polar_longitudinal_frequency_cm-1": 743}, "ground_state": {"method": "r²SCAN", "program": "dft", "energy_above_hull_meV_per_atom": 68, "magnetic_order": "none"}, "notes_on_the_results": {"notes": ["Of the 10.6 that the ions add to the mean permittivity, 3.12 comes from the vibration at 92 cm⁻¹ (kinetic energy 48% Sn and 46% O) and 1.25 from that at 202 cm⁻¹ (49% O and 42% Sn). The polar vibrations' mean frequency, weighted by what each adds and taken over inverse squares, is 147 cm⁻¹.", "The lowest optical vibration's kinetic energy is 59% Sn, 24% O and 16% Ca, and the highest one's 98% O.", "The structure's symmetry forbids piezoelectricity.", "The remaining notes are on the crystal's structure and ground state.", "Learned potentials relaxed some other structures of this formula and put them higher, and DFT didn't calculate them, so one may still be lower."]}, "run_times": {"this_property": ["r²SCAN DFPT Γ-point phonons, permittivity and Born charges with their ground state (16 atoms, 80 k-points, further k-points of its own for the field's response): 58 s on 16 vCPUs (AMD EPYC)."]}}